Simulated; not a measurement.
{"formula": "FrZnBi", "space_group": "P-6m2", "property": "relaxed structure and formation energy", "method": {"name": "r²SCAN+rVV10", "program": "dft", "known_error": "On compounds with a large volume per atom in our tests, it missed measured formation enthalpies by 0.06 eV per atom and volumes by 1.7% on average."}, "notes": ["A learned potential took the relaxation's first steps, and DFT finished it. No distortion of lower symmetry was looked for, except any that an order of spins or orbitals brings, so the crystal may be unstable against one.", "The values with spin–orbit coupling rest on a further run, with no atom moved. All the others leave it out.", "The hull is built from a list of measured and predicted phases of these elements, in the same method. Most of those were relaxed by a learned potential and then loosely by DFT, which in a few left the potential's cell as it was.", "Our list of phases has no other structure of this formula, so none was compared.", "Nearly all the compounds of Fr from which the hull is built are copies of like elements' compounds, so a missing competing phase is likelier than usual.", "Francium has no stable isotope, so this crystal is radioactive.", "Its two gaps alone don't show whether spin–orbit coupling has inverted the bands."], "caution": "Some of these results are doubtful; see the notes after them.", "values": {"formation_energy_eV_per_atom": -0.337, "energy_above_hull_meV_per_atom": 0, "band_gap_eV": 0.0, "states_at_fermi_level_per_eV_per_atom": 0.02, "unenhanced_sommerfeld_coefficient_mJ_per_K2_per_mol_of_atoms": 0.05, "density_g_per_cm3": 7.02, "volume_Å3_per_atom": 39.19, "magnetic_order": "none", "formation_energy_with_spin_orbit_eV_per_atom": -0.333, "band_gap_with_spin_orbit_eV": 0.4, "dimensions_of_bonding": 3, "is_polar": false, "nearest_neighbours_Å": {"Zn–Bi": 2.71, "Fr–Zn": 4.11}, "neighbours": {"Fr": "6 Zn at 4.11 Å, 6 Bi at 4.11 Å and 6 Fr at 4.69 Å", "Zn": "3 Bi at 2.71 Å and 6 Fr at 4.11 Å", "Bi": "3 Zn at 2.71 Å and 6 Fr at 4.11 Å"}, "lowest_mixture_of_other_formulas": [{"formula": "FrBi", "space_group": "P2_1/c", "share_of_atoms": 0.667, "formation_energy_eV_per_atom": -0.482, "structure_is_by_analogy": true}, {"formula": "Zn", "share_of_atoms": 0.333}], "energy_above_that_mixture_meV_per_atom": -16}, "structure": {"cell": {"a": 4.688, "c": 6.176}, "sites": [["Fr", "1a", 0, 0, 0], ["Zn", "1d", "1/3", "2/3", 0.5], ["Bi", "1f", "2/3", "1/3", 0.5]], "relaxed_in": "r²SCAN+rVV10", "before_relaxation": {"source": "a guess, made by putting other elements into another crystal's structure, with its cell estimated from like compounds, by learned potentials and a fit to DFT's volumes", "space_group": "P-6m2", "cell": {"a": 4.769, "c": 6.177}, "sites": [["Fr", "1a", 0, 0, 0], ["Zn", "1d", "1/3", "2/3", 0.5], ["Bi", "1f", "2/3", "1/3", 0.5]]}}, "notes_on_the_results": {"notes": ["The states at the Fermi level are averaged over about 0.1 eV. Its bands overlap so little that this average may be what gives it most of them, so they and the Sommerfeld coefficient are only rough.", "The formation energy is relative to bcc Fr (a calculated form, as the solid has never been made), hcp Zn and rhombohedral Bi.", "The relaxed crystal is itself among the listed phases, one built by analogy with a form of CsZnBi.", "No lower state came from starting with parallel spins.", "It has no gap, as the valence and conduction bands overlap, by at least 0.06 eV.", "Its bands, in r²SCAN+rVV10, touch or overlap only slightly, and that functional can close a real gap."]}, "run_times": {"relaxation_and_ground_state": ["The learned potential PET-MAD, first guess at the structure, which DFT may not use (3 atoms): 10 s on 4 vCPUs (AMD EPYC).", "r²SCAN+rVV10 single point, 4 runs (3 atoms): from 10 s (384 k-points, light settings) to 30 s (384 k-points, spin-polarised, light settings) on 4 vCPUs (AMD EPYC), summing to 80 s.", "r²SCAN+rVV10 relaxation (3 atoms, 384 k-points, 6 steps): 54 s on 4 vCPUs (AMD EPYC).", "r²SCAN+rVV10 relaxation (3 atoms, 2,156 k-points, 4 steps): 25 s on 16 vCPUs (AMD EPYC).", "r²SCAN+rVV10 single point with band energies, 2 runs (3 atoms, 567 k-points): 16 s (bands at 12 k-points) and 27 s (bands at 162 k-points) on 4 vCPUs (AMD EPYC).", "r²SCAN+rVV10 single point with band energies (3 atoms, 567 k-points, bands at 486 k-points): 13 s on 16 vCPUs (AMD EPYC).", "r²SCAN+rVV10 single point with density of states (3 atoms, 1,440 k-points): 38 s on 4 vCPUs (AMD EPYC).", "r²SCAN+rVV10+SOC single point with density of states (3 atoms, 1,440 k-points): 35 s on 16 vCPUs (AMD EPYC).", "r²SCAN+rVV10+SOC single point with band energies, 2 runs (3 atoms, 1,440 k-points): 22 s (bands at 9 k-points) and 42 s (with a search for the band edges over many further k-points) on 16 vCPUs (AMD EPYC).", "Together these used 52 vCPU-minutes."]}}